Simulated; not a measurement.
{"formula": "BaCrS3", "space_group": "P6_3/mmc", "property": "magnetocrystalline anisotropy and orbital moments", "method": {"name": "r²SCAN with spin–orbit coupling, in the projected form, by second variation, summed by tetrahedra, without the spins' canting", "program": "dft", "known_error": "On 20 ferromagnetic metals in our tests, given their measured structures and orders, it had the measured easy direction for 16 and the anisotropy constant within a factor of two for 10, but another order can reverse its sign. r²SCAN has no unique form for spins that can tilt. On 60 random magnets with small cells, in the DFT code but with smearing, older PAW data and coarser k-meshes, the spin–orbit part in its multicollinear form, which we trust less, differed from the projected form's by a median of 21%, and had the other sign for 6."}, "notes": ["In the calculated order, spins are opposed in half of the Cr–Cr pairs at 2.83 Å. The real crystal's pattern can be another.", "The anisotropy is for 0 K, and includes the dipolar energy. We haven't tested the orbital moments against measurements.", "The remaining notes are on the crystal's structure and ground state.", "Without a U, r²SCAN can turn an insulating sulfide or selenide with moments into a metal, as r²SCAN did GaV₄S₈ in our tests, though most such metals had no gap in HSE06 either.", "r²SCAN can give a metal moments that are too large, or that the real one lacks, and can choose the wrong order."], "caution": "The crystal's structure or ground state is in some doubt; see the notes after the results.", "values": {"anisotropy_constant_MJ_per_m3": 0.15, "anisotropy_energy_meV_per_magnetic_atom": 0.1, "easy_axis": "a", "hard_axis": "[120]", "direction_is_clear_of_the_k_point_error": true, "orbital_moments_μB": {"spins along a": {"Cr": -0.015, "S": 0.002}, "spins along c": {"Cr": -0.016, "S": 0.003}}}, "structure": {"cell": {"a": 6.716, "c": 5.662}, "sites": [["Ba", "2c", "1/3", "2/3", 0.25], ["Cr", "2a", 0, 0, 0], ["S", "6h", 0.8373, 0.6746, 0.25]], "relaxed_in": "r²SCAN", "starting_structure": "a guess, made by putting other elements into another crystal's structure, and relaxing or resizing it with learned potentials"}, "ground_state": {"method": "r²SCAN", "program": "dft", "energy_above_hull_meV_per_atom": 93, "magnetic_order": "antiferromagnetic"}, "notes_on_the_results": {"notes": ["Spin–orbit coupling is added to the collinear state by second variation. In r²SCAN the spin moments within atomic spheres are Cr ±2.22; S ±0.12, ±0.07 and 0.00 μB.", "The easiest direction is a. Spins along c cost 0.101 meV per magnetic atom more, and along [120], the hardest, 0.222. The barrier between the first two is K = 0.146 MJ/m³, to within about 0.026 from the k-points and how they are summed. The order has less symmetry than the crystal, and this is for the domain whose spins are reversed by the shortest step along [110] and kept by that along a.", "In meV per magnetic atom, the energy along c less that along a is made of +0.066 from spin–orbit coupling in second variation with smearing, +0.036 from removing the smearing and −0.001 from the dipolar fields between the atoms (without a sample's shape). Half the change in each element's spin–orbit energy is Ba −0.002, Cr +0.000, S +0.068. That splits what two elements cause together equally between them, and would add up to the first part if second order were exact. The shares leave out what removing the smearing adds, so they are at best a rough guide to which element causes the anisotropy.", "Orbital moments are means over a site's atoms, projected on orthogonalised (Löwdin) atomic orbitals, in second variation, and positive where parallel to the atom's spin.", "The dipolar part is summed over the spin density of the run without spin–orbit coupling. It leaves out each atom's field on itself, taking an atom to be all the points that lie nearest to it. With touching spheres as the atoms, it would be +0.001 meV per magnetic atom, in place of −0.001.", "In its projected form, r²SCAN sees the spin density only along the direction that is being tested, so a tilt of the spins away from that direction has no exchange field. Symmetry lets the spins cant when they lie along some of these directions. The projected form leaves out the energy of that canting, which can exceed the whole anisotropy, and reverse its sign.", "The finest k-mesh has 1,152 points. The directions' energies are summed on it by tetrahedra, which have no smearing but converge more slowly with the k-mesh. The density, the spin and orbital moments and the elements' shares have a Gaussian smearing of 0.1 eV. The PAW data and the cutoff, of 528 eV, are the defaults of the DFT code.", "The remaining notes are on the crystal's structure and ground state.", "In its magnetic order, a distortion strains the crystal by up to 1.6% and shifts atoms by up to 0.05 Å, which is averaged out in the structure that is given."]}, "run_times": {"this_property": ["r²SCAN single point (20 atoms, 144 k-points, spin-polarised): 88 s on 8 vCPUs (Intel Xeon).", "NumPy and SciPy, dipolar sum over the spin density: 17 s on 8 vCPUs (Intel Xeon).", "r²SCAN single point with force-theorem magnetic anisotropy, continued from the converged state (20 atoms, 144 k-points, 1,152-point k-mesh for the non-self-consistent bands, spin-polarised): 20 min on 8 vCPUs (Intel Xeon).", "Together these used 2.8 vCPU-hours."]}}